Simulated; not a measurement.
{"subject": "Segregation of Ar to the Σ3 (110) twist boundary of Mo (bcc)", "series": ["Guests at the Σ3 (110) twist boundary of Mo (bcc), in which the guest changes", "Ar at the grain boundaries of Mo (bcc), in which the boundary changes", "Ar at the Σ3 (110) twist boundary of bcc metals, in which the host changes"], "method": "Plane-wave PAW r²SCAN, at a cutoff of 450 eV, with no spin–orbit coupling, zero-point energy or entropy. The periodic cell has 156 sites and one guest for every 0.84 nm² of the boundary, 9.5 Å from its images. Its size is fixed, and its second boundary, whose atoms are held, is 15.6 Å away. The learned potential PET-MAD proposed forms at the boundary from 72 starts. r²SCAN relaxed 7 of those forms, mostly the likeliest to be lowest. The perfect crystal, in a cell of 128 sites, was searched likewise. The starts had the guest both on sites and in holes, and an atom that it replaces goes to the perfect crystal. The boundary has more symmetry than the whole cell, so some of the forms that were relaxed may be near copies. Only the lowest of any that match is listed. A guest beside a vacancy wasn't tried, and a large one may lie lower there. Relaxations ran to 0.015 eV/Å, looser than the program's default, on 4 k-points with a Gaussian smearing of 0.25 eV. Each energy is a single point on 23 k-points, at a smearing of 0.15 eV, with a search for lower electronic states, extrapolated to no smearing. In those the program solves a few k-points and interpolates to the rest, which isn't its default, and the search's trials take a coarser mesh. The other cells' meshes are about as dense. The other methods are such single points on r²SCAN's lowest structures, scaled to their own volume of Mo: PBEsol (330 eV, lengths × 0.9932) and RPBE (330 eV, lengths × 1.008). Neighbours are an element's atoms up to 1.25 times as far as its nearest. A segregation energy is a form's energy less that of the guest's lowest form in the perfect crystal, so a negative one means that the boundary binds it. Whether the guest would dissolve or precipitate isn't tested.", "known_errors": "In our tests on 14 cases in metals, twice the area moved the lowest segregation energy by 0.04 eV on average (6% of the mean size, and at most 0.20 eV), and the change in the work of separation by 0.05 eV on average (5% of the mean size, and at most 0.39 eV). Harder searches on other potentials found a form over 0.05 eV lower, in the bulk or at the boundary, in none of 40 random cases, and on the faces in 1 of 40.", "lab_check": "This sort missed its lab check, of segregation energies in metals. Differences between guests' enthalpies in one metal were off by 0.43 eV, or 139% of their measured size. The median of three of our higher-energy boundaries stood for a polycrystal. Ours is the lowest site's energy at 0 K, while a measurement is made hot, and averages over many sites.", "clean_boundary": {"method": "r²SCAN", "crystal": "bcc", "sigma": 3, "disorientation_deg": 60.0, "energy_J_m2": 0.673, "excess_volume_A": 0.07, "work_of_separation_J_m2": 5.39, "roomiest_hole_radius_A": 1.93, "roomiest_hole_radius_in_the_bulk_A": 1.76, "repeat_in_coincidence_cells": 1, "found_by": "A search of 2,604 trials on interatomic potentials, ranked by the learned PET-MAD, varied the grains' slide, the boundary's number of atoms and its repeat, at the crystal's composition. r²SCAN relaxed the lowest candidates, and this is the lowest of those that ended soundly, or the simplest that ties with it."}, "in_the_perfect_crystal": [{"form": "in place of Mo", "r²SCAN": {"site_without_the_guest": {"neighbours": "14 Mo at a mean 2.91 Å", "Voronoi_volume_A3": 15.6}, "guest_to_neighbours_A": {"Mo": [2.77, 2.77, 2.77, 2.77, 2.78, 2.78, 2.78, 2.78, 3.2, 3.2, 3.2, 3.2, 3.2, 3.2]}, "guest_Voronoi_volume_A3": 16.4, "largest_move_of_the_host_A": 0.05, "guest_Bader_charge_e": -0.3}}], "at_the_boundary": [{"form": "in place of Mo, 1.2 Å from the plane", "r²SCAN": {"site_without_the_guest": {"neighbours": "13 Mo at a mean 2.89 Å", "Voronoi_volume_A3": 15.8}, "guest_off_that_site_A": 0.35, "guest_to_neighbours_A": {"Mo": [2.49, 2.54, 2.77, 2.78, 2.8, 2.83, 3.02, 3.03]}, "guest_Voronoi_volume_A3": 16.8, "largest_move_of_the_host_A": 0.14, "guest_Bader_charge_e": -0.29, "segregation_energy_eV": -0.66}}, {"form": "in place of Mo, 1.2 Å from the plane", "r²SCAN": {"site_without_the_guest": {"neighbours": "13 Mo at a mean 2.89 Å", "Voronoi_volume_A3": 15.8}, "guest_off_that_site_A": 0.37, "guest_to_neighbours_A": {"Mo": [2.48, 2.56, 2.76, 2.79, 2.81, 2.85, 3.02, 3.03]}, "guest_Voronoi_volume_A3": 16.8, "largest_move_of_the_host_A": 0.16, "guest_Bader_charge_e": -0.28, "segregation_energy_eV": -0.59}}, {"form": "in place of Mo, 1.1 Å from the plane", "r²SCAN": {"site_without_the_guest": {"neighbours": "14 Mo at a mean 2.93 Å", "Voronoi_volume_A3": 16.1}, "guest_to_neighbours_A": {"Mo": [2.67, 2.68, 2.76, 2.79, 2.86, 2.88, 2.88, 2.95, 3.13, 3.14, 3.2, 3.27, 3.27]}, "guest_Voronoi_volume_A3": 17.0, "largest_move_of_the_host_A": 0.13, "guest_Bader_charge_e": -0.29, "segregation_energy_eV": -0.01}}, {"form": "in place of Mo, 1.1 Å from the plane (the roomiest site)", "r²SCAN": {"site_without_the_guest": {"neighbours": "14 Mo at a mean 2.93 Å", "Voronoi_volume_A3": 16.1}, "guest_to_neighbours_A": {"Mo": [2.67, 2.72, 2.8, 2.82, 2.83, 2.83, 2.86, 2.94, 3.13, 3.14, 3.22, 3.27, 3.28, 3.32]}, "guest_Voronoi_volume_A3": 17.0, "largest_move_of_the_host_A": 0.12, "guest_Bader_charge_e": -0.29, "segregation_energy_eV": 0.0}}, {"form": "in place of Mo, 3.4 Å from the plane (the tightest site)", "r²SCAN": {"site_without_the_guest": {"neighbours": "14 Mo at a mean 2.90 Å", "Voronoi_volume_A3": 15.5}, "guest_to_neighbours_A": {"Mo": [2.59, 2.63, 2.76, 2.76, 2.79, 2.83, 2.9, 2.92, 3.05, 3.1, 3.18, 3.21]}, "guest_Voronoi_volume_A3": 16.2, "largest_move_of_the_host_A": 0.08, "guest_Bader_charge_e": -0.3, "segregation_energy_eV": 0.22}}], "lowest_form": {"segregation_energy_eV": {"r²SCAN": -0.66, "PBEsol": -0.48, "RPBE": -0.5}, "agreement": "The methods agree on the sign. In r²SCAN, PBEsol and RPBE the boundary binds the guest. They span 0.18 eV, or 27% of the largest."}, "cohesion": {"method": "The cell is parted at the weakest cut that was found for the clean boundary (others may be as weak) by 13 Å of vacuum, with a dipole correction, and relaxed. The change in the work of separation is the guest's energy on the faces less that in its lowest form at the boundary (Rice and Wang's measure), so a positive one strengthens it and a negative one embrittles it. This is ideal brittle parting, with no plasticity, and it matters only as far as the guest gathers there. r²SCAN relaxed 5 of the potential's forms on the faces.", "lab_check": "This sort passed its lab check, of the sign of a guest's effect on cohesion in metals. Most of those measurements are loose, and the size of the change is unchecked.", "with_the_guest_in_its_lowest_form_on_or_just_under_either_face": {"form": "added, 3.9 Å beyond the outermost plane of a face", "r²SCAN": {"guest_to_neighbours_A": {"Mo": [3.9, 4.73, 4.74, 4.8, 4.81]}, "largest_move_of_the_host_A": 0.02, "guest_Bader_charge_e": -0.02, "change_in_work_function_eV": -0.05, "segregation_energy_eV": -8.56}, "change_in_work_of_separation_eV_per_guest": {"r²SCAN": -7.9, "PBEsol": -7.38, "RPBE": -7.93}, "at_this_coverage": {"r²SCAN": {"J_m2": -1.5, "percent_of_the_clean_work": -27.9}}, "agreement": "The methods agree on the sign. In r²SCAN, PBEsol and RPBE it lowers the work of separation of the boundary. They span 0.55 eV, or 7% of the largest."}, "with_the_guest_left_where_that_cut_finds_it": {"form": "3.4 Å beyond the outermost plane of a face, with one Mo site left empty 3.6 Å away", "r²SCAN": {"site_without_the_guest": {"neighbours": "10 Mo at a mean 2.86 Å"}, "guest_off_that_site_A": 3.64, "guest_to_neighbours_A": {"Mo": [3.81, 4.33, 4.41]}, "largest_move_of_the_host_A": 0.08, "guest_Bader_charge_e": -0.03, "change_in_work_function_eV": -0.22, "segregation_energy_eV": -7.01}, "change_in_work_of_separation_eV_per_guest": {"r²SCAN": -6.35, "PBEsol": -5.81, "RPBE": -6.53}, "at_this_coverage": {"r²SCAN": {"J_m2": -1.21, "percent_of_the_clean_work": -22.4}}, "agreement": "The methods agree on the sign. In r²SCAN, PBEsol and RPBE it lowers the work of this parting, which isn't the easiest. They span 0.72 eV, or 11% of the largest."}}, "structure": {"about": "The lowest form at the boundary, relaxed in r²SCAN, in Å, from the guest outwards. The boundary is normal to z.", "cell": [[7.718, 5.457, 0.0], [-7.718, 5.457, 0.0], [-1.294, -1.03, 29.101]], "atoms": "Ar 0.00 0.00 0.00; Mo 1.31 -0.28 2.09; Mo -1.36 0.76 2.01; Mo -0.04 2.75 -0.37; Mo 2.63 0.86 -0.26; Mo -2.63 -0.91 -0.33; Mo -0.04 -2.81 -0.36; Mo 1.28 -0.95 -2.56; Mo -1.33 0.89 -2.58; Mo -1.35 -2.06 2.04; Mo -2.62 1.86 -0.36; Mo 2.59 -1.93 -0.29; Mo 1.26 1.79 -2.55; Mo -1.31 -1.85 -2.55; Mo 1.27 2.50 2.05; Mo 1.26 -2.97 2.02; Mo -1.31 3.46 1.97; Mo -0.02 -1.11 4.24; Mo 2.55 3.58 -0.28; Mo 3.83 -1.13 2.04; Mo -0.03 1.62 4.23; Mo -3.90 -1.12 2.03; Mo 3.83 -0.04 -2.54; Mo 3.82 1.61 2.02; Mo -1.31 3.62 -2.55; Mo -3.88 -0.04 -2.53; Mo 1.26 -3.68 -2.53; Mo -3.90 1.60 2.03; Mo -0.02 -0.05 -4.77; Mo -2.60 -0.20 4.23; Mo 2.55 0.70 4.24; Mo 5.14 -0.89 -0.34; Mo -5.18 0.83 -0.27; Mo 3.84 2.69 -2.55; Mo 1.27 4.53 -2.55; Mo 2.55 -2.04 4.25; Mo -3.89 2.69 -2.55; Mo -0.03 5.42 -0.33; Mo 5.13 1.82 -0.34; Mo -0.02 2.69 -4.78; Mo 2.56 0.87 -4.77; Mo -2.60 -0.96 -4.77; Mo -0.02 -2.78 -4.77; Mo -2.60 2.53 4.24; Mo -2.59 1.77 -4.75; Mo 2.55 -1.86 -4.75; Mo -0.02 -3.85 4.25; Mo -2.60 -2.93 4.23; Mo -0.03 4.35 4.24; Mo 2.55 3.59 -4.76; Mo 1.26 -0.20 6.45; Mo -1.31 0.72 6.45; Mo 5.12 -0.20 4.23; Mo -5.17 0.70 4.24; Mo 6.40 0.71 1.99; Mo -6.46 -0.23 2.04; Mo -1.31 -2.01 6.45; Mo 6.40 0.86 -2.56; Mo -5.17 -2.02 4.24; Mo 1.26 2.53 6.45; Mo 5.12 -0.95 -4.76; Mo -5.16 0.86 -4.76; Mo -1.30 0.85 -6.99; Mo 1.27 -0.97 -6.99; Mo 1.26 -2.92 6.46; Mo -0.02 5.41 -4.77; Mo 5.13 1.78 -4.76; Mo 1.27 1.76 -6.99; Mo -1.30 -1.88 -6.99; Mo -1.31 3.45 6.45; Mo 3.84 -1.10 6.46; Mo -3.88 -1.10 6.46; Mo 3.84 1.63 6.46; Mo -3.88 1.63 6.46; Mo -1.31 3.58 -6.99; Mo 3.83 -0.06 -6.99; Mo -3.88 -0.05 -6.98; Mo 1.27 -3.69 -6.99; Mo -1.31 -4.74 6.45; Mo 1.27 4.49 -6.99; Mo 3.84 2.67 -7.00; Mo -3.88 2.67 -7.00; Mo -0.03 -1.09 8.69; Mo -0.03 1.64 8.68; Mo -2.59 -0.18 8.69; Mo 2.55 0.73 8.69; Mo -6.46 -0.20 6.46; Mo -0.01 -0.07 -9.22; Mo 2.55 -2.00 8.68; Mo -2.59 2.55 8.69; Mo -0.03 -3.82 8.69; Mo -2.60 -2.91 8.69; Mo 6.41 0.85 -6.99; Mo -0.01 2.66 -9.22; Mo 2.56 0.84 -9.23; Mo -2.59 -0.97 -9.22; Mo -0.01 -2.80 -9.22; Mo -0.02 4.36 8.69; Mo -2.59 1.75 -9.22; Mo 2.56 -1.89 -9.22; Mo 5.12 -0.18 8.69; Mo -5.17 0.73 8.69; Mo 2.56 3.57 -9.22; Mo -5.17 -2.00 8.69; Mo 5.13 -0.97 -9.22; Mo -5.16 0.84 -9.23; Mo -0.01 5.38 -9.22; Mo 5.13 1.75 -9.22; Mo 1.26 -0.17 10.89; Mo -1.31 0.74 10.91; Mo -1.31 -1.99 10.91; Mo 1.26 2.56 10.89; Mo 1.26 -2.90 10.90; Mo -1.31 3.47 10.91; Mo -1.30 0.83 -11.43; Mo 1.28 -0.99 -11.44; Mo 3.84 -1.08 10.91; Mo -3.88 -1.08 10.91; Mo 1.28 1.74 -11.44; Mo -1.30 -1.90 -11.43; Mo 3.84 1.65 10.90; Mo -3.88 1.65 10.90; Mo -1.31 -4.71 10.91; Mo -1.30 3.55 -11.43; Mo 3.84 -0.08 -11.44; Mo -3.87 -0.08 -11.44; Mo 1.28 -3.72 -11.44; Mo 1.27 4.47 -11.45; Mo 3.84 2.65 -11.44; Mo -3.87 2.64 -11.44; Mo -6.45 -0.17 10.89; Mo 6.42 0.83 -11.43; Mo -0.01 -1.07 13.10; Mo -0.01 1.66 13.10; Mo 2.55 0.77 13.10; Mo -2.59 -0.17 13.17; Mo 2.55 -1.96 13.10; Mo -0.02 -0.11 -13.63; Mo -0.01 -3.80 13.10; Mo -2.59 2.56 13.17; Mo -2.59 -2.90 13.17; Mo -0.01 4.39 13.10; Mo -0.02 2.62 -13.63; Mo -2.58 -0.99 -13.64; Mo -0.02 -2.84 -13.63; Mo 2.56 0.83 -13.71; Mo -2.58 1.74 -13.64; Mo 2.56 -1.90 -13.71; Mo -5.17 0.77 13.10; Mo 5.13 -0.17 13.17; Mo -5.17 -1.96 13.10; Mo 2.56 3.56 -13.71; Mo 5.14 -0.99 -13.64; Mo -0.02 5.35 -13.63; Mo -5.16 0.83 -13.71; Mo 5.14 1.74 -13.64"}, "run_times": ["relaxations with the learned potential PET-MAD, which propose the guest's sites, 3 runs (128 to 156 atoms): 139 to 306 s each on 16 vCPUs (AMD EPYC, Intel Xeon).", "r²SCAN relaxation, 13 runs (128 to 156 atoms): 177 to 1,150 s each on 8 vCPUs (AMD EPYC, AMD EPYC 9755, Intel Xeon).", "r²SCAN single point, with a search for lower electronic states, in the DFT code, 9 runs (128 to 156 atoms): 340 to 2,015 s each on 16 vCPUs (AMD EPYC, Intel Xeon).", "r²SCAN single point, with a search for lower electronic states, in the DFT code, 3 runs (128 to 157 atoms): 34 to 105 s each on one H100.", "PBEsol stresses of the perfect crystal, for its lattice, in the DFT code (1 atoms): 5 s on 16 vCPUs (AMD EPYC).", "PBEsol single point, with a search for lower electronic states, in the DFT code, 4 runs (128 to 156 atoms): 424 to 1,455 s each on 16 vCPUs (AMD EPYC, Intel Xeon, Intel Xeon 6975P-C, Intel Xeon Platinum 8488C).", "PBEsol single point, with a search for lower electronic states, in the DFT code (128 atoms): 21 s on one H200.", "RPBE stresses of the perfect crystal, for its lattice, in the DFT code (1 atoms): 4 s on 16 vCPUs (AMD EPYC).", "RPBE single point, with a search for lower electronic states, in the DFT code, 4 runs (128 to 156 atoms): 163 to 1,037 s each on 16 vCPUs (AMD EPYC, AMD EPYC 9755, Intel Xeon).", "RPBE single point, with a search for lower electronic states, in the DFT code, 3 runs (128 to 157 atoms): 17 to 44 s each on one H100.", "r²SCAN relaxation (156 atoms): 14 s on one H200.", "r²SCAN relaxation, 4 runs (156 to 157 atoms): 1,119 to 4,083 s each on 16 vCPUs (AMD EPYC, Intel Xeon).", "r²SCAN relaxation, 3 runs (156 atoms): 20 to 62 s each on one H100.", "r²SCAN single point, with a search for lower electronic states, in the DFT code (156 atoms): 82 s on one H200.", "PBEsol single point, with a search for lower electronic states, in the DFT code, 2 runs (156 to 157 atoms): 38 to 41 s each on one H100."]}